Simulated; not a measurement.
{"property": "migration barrier, by several methods", "host": "GaSb", "host_structure": "zinc-blende", "defect": "interstitial Br", "charge": 1, "unpaired_electrons": 0, "definition": "The highest point of the lowest path that was found on which the guest can travel without end in at least one direction, counted from the defect's lowest form (a form is a relaxed local minimum), at a fixed charge and spin. As for diffusion in equilibrium, the path needn't pass through that form, though a guest that starts there has to get out of it first. The guest may take a host atom's site while that atom stays beside it (within 3.3 Å for the lowest form, unless the path has a lower one, and about 4.7 Å on the way, or 0.3 Å more in the larger cell). It leaves out the energy to form the defect, and any trapping at others. That path is r²SCAN's, for travel in all three dimensions, to within about 0.05 eV. A rough first look in r²SCAN tried the charges +1 and −1. This one was taken as the lowest of those over part of the gap. It needn't be the stable one at a given Fermi level.", "in_every_method": "The structures are r²SCAN's, in fixed supercells on the host's r²SCAN lattice, and the other methods' values are at those. A method shares the doubts of those that it builds on. There is no zero-point, thermal or spin–orbit term, and the two functionals have no added dispersion term. The values are for supercells with no spin polarisation, and a state with opposite moments on two parts of the defect can be lower. A charged cell has a uniform background, and no correction, which would nearly cancel in a barrier.", "check_against_measurements": "The measured barriers were of guests and vacancies, mostly in silicon, all under 2.1 eV, and none of a halogen. RPA+ and CCSD(T) came no nearer than r²SCAN. The search can miss a lower form or path, which no later method would mend, and a measured barrier can include trapping or be along a harder direction.", "methods": [{"method": "r²SCAN", "program": "dft", "how": "Plane-wave PAW DFT, on the host's r²SCAN lattice, with the supercell fixed and all atoms free. Forms were relaxed from many starts and joined by climbing-image elastic bands, in r²SCAN at 420 eV, in 64 sites with 2×2×2 k-points. The search then went on from its low forms and hops in 128 sites with one mean-value k-point. In all it took 85 relaxations and 72 bands in r²SCAN. r²SCAN's barrier is from single points on the deciding structures, at 520 eV with 2×2×2 k-points. Those runs were made earlier, and aren't among the times below.", "known_error": "It missed 20 measured barriers in covalent semiconductors by 0.11 eV on average (at worst 0.75 too low).", "doubts": ["Some of these results are doubtful; see the notes after them."], "barrier_eV": 1.2, "notes_on_the_results": {"doubts": ["The final single points moved r²SCAN's barrier by -0.14 eV, so it depends on the k-points, or on which electronic state a run finds."]}}, {"method": "HSE06", "program": "dft", "how": "r²SCAN's value, plus the change from r²SCAN to HSE06 in self-consistent single points, in 64 sites at 520 eV with 2×2×2 k-points.", "known_error": "It missed 20 measured barriers in covalent semiconductors by 0.14 eV on average (at worst 0.76 too low).", "barrier_eV": 1.22}, {"method": "RPA+ on r²SCAN's orbitals", "program": "dft", "how": "r²SCAN's value, plus the change from r²SCAN to exact exchange with random-phase correlation and a local short-range correction, evaluated once on r²SCAN's orbitals. That is for the whole cell of 64 sites at 500 eV, without the cores' correlation, at the one k-point (½, ½, 0).", "known_error": "It missed 19 measured barriers in covalent semiconductors by 0.11 eV on average (at worst 0.78 too low). Another k-point moved its change by up to 0.24 eV in a test with a small gap, and by 0.03 or less in four others.", "barrier_eV": 1.17, "each_run_with_its_scf": ["33.8 minutes on 32 vCPUs, with 29 GiB", "45.6 minutes on 32 vCPUs, with 29 GiB"]}, {"method": "RPA+ on HSE06's orbitals", "program": "dft", "how": "HSE06's value, plus the change from HSE06 to exact exchange with random-phase correlation and a local short-range correction, evaluated once on HSE06's orbitals. That is for the whole cell of 64 sites at 500 eV, without the cores' correlation, at the one k-point (½, ½, 0).", "known_error": "It missed 20 measured barriers in covalent semiconductors by 0.11 eV on average (at worst 0.77 too low). Other k-points moved its change by up to 0.05 eV in five hops in Si and Ge.", "barrier_eV": 1.18, "each_run_with_its_scf": ["48.8 minutes on 32 vCPUs, with 37 GiB", "65.0 minutes on 32 vCPUs, with 37 GiB"]}, {"method": "CCSD(T) embedded in RPA+", "program": "dft", "how": "The value in RPA+ on HSE06's orbitals, plus the change when coupled cluster with singles, doubles and perturbative triples replaces it for 64 electrons on and around 1 Br, 1 Sb and 4 Ga, in the same cell and at the same k-point. It keeps about 8 to 11 virtual natural orbitals for each occupied one, with an MP2 correction for more. The rest of the crystal stays in RPA+.", "known_error": "It missed 20 measured barriers in covalent semiconductors by 0.11 eV on average (at worst 0.73 too low). A larger region or more virtual orbitals moved it by up to 0.03 eV in five simple closed-shell hops.", "barrier_eV": 1.16, "each_run_with_its_scf_and_rpa": ["67.9 minutes on 60 vCPUs, with 51 GiB", "80.6 minutes on 60 vCPUs, with 51 GiB"]}], "warnings_in_those_runs": {"correlation_precision": "With these settings, the correlated method runs partly below double precision."}, "structures": {"about": "r²SCAN's places in the smaller cell, in Å, of the atoms near the change, at the minimum and then at the saddle, where like atoms are paired by nearness. The saddle needn't lie beside the minimum, so the arrows needn't show a single hop, and an atom's periodic image may be nearer to the guest than the place that is shown. A star marks CCSD(T)'s region.", "unit_cell_ang": [[6.132, 0.0, 0.0], [0.0, 6.132, 0.0], [0.0, 0.0, 6.132]], "supercell_ang": [[0.0, 0.0, 12.265], [12.265, 0.0, 0.0], [0.0, 12.265, 0.0]], "atoms": ["Br* 0.00 0.00 0.00 → -0.38 1.07 0.09", "Sb* 1.84 1.77 -0.31 → 2.17 1.14 0.15", "Ga* -0.83 -0.91 2.11 → -0.72 -0.72 2.00", "Ga* 2.99 -0.33 -1.57 → 2.97 -0.59 -1.60", "Ga* 2.84 2.77 1.87 → 2.95 2.90 1.89", "Ga* -0.25 2.93 -1.59 → -0.70 3.00 -1.72", "Sb -2.15 -2.23 0.20 → -1.98 -2.06 0.13"]}, "run_times": ["r²SCAN single point, in the DFT code, 2 runs (65 atoms): 37 to 41 s each on 16 vCPUs (AMD EPYC).", "HSE06 single point, in the DFT code, 2 runs (65 atoms): 238 to 242 s each on 16 vCPUs (AMD EPYC).", "RPA+ single point on r²SCAN's orbitals, in the DFT code, 2 runs (65 atoms): 2,028 to 2,735 s each on 32 vCPUs (AMD EPYC).", "RPA+ single point on HSE06's orbitals, in the DFT code, 2 runs (65 atoms): 2,927 to 3,900 s each on 32 vCPUs (AMD EPYC, Intel Xeon).", "CCSD(T) within RPA+ single point on HSE06's orbitals, in the DFT code, with no result, 2 runs (65 atoms): 5,314 to 6,579 s each on 32 vCPUs (AMD EPYC, Intel Xeon).", "CCSD(T) within RPA+ single point on HSE06's orbitals, in the DFT code, 2 runs (65 atoms): 4,074 to 4,837 s each on 60 vCPUs (AMD EPYC)."]}